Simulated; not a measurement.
{"property": "nucleation of a metal on a surface: a small cluster, flat against heaped", "metal": "W", "atoms": 2, "substrate": "bare α-Al₂O₃(0001)", "series": ["W clusters on bare α-Al₂O₃(0001), by the number of atoms", "Clusters of 2 atoms on bare α-Al₂O₃(0001), by the metal", "Clusters of 2 W atoms, by the substrate"], "slab": "The slab was cut from the bulk crystal, with 4 Al–O₃–Al layers, of which the lowest is held. Its back is bare and relaxed. Its cell has 140 atoms.", "method": "Plane-wave PAW DFT, with a dipole correction, a 2×2 k-mesh and 0.03 eV of Gaussian smearing, from which the energies are extrapolated to none. r²SCAN+rVV10 (cutoff 570 eV) chose the structures. PBEsol (510 eV) and rev-vdW-DF2 (510 eV) relaxed those again wherever they give a value, with no wider search. All are on r²SCAN+rVV10's lattice. HSE06+D3(BJ) (510 eV) gives single points on r²SCAN+rVV10's structures. In the DFT code each final energy had a search for lower electronic states with collinear spins, which doesn't try every magnetic order. There is no spin–orbit, zero-point or thermal term, and no vibrations were calculated. The free atom is in each method's lowest state, which needn't be the real atom's.", "search": "The learned potentials PET-MAD-S v1.6.0 and PET-OMat-S v1.0.0 (with D3) and a third one relaxed 350 random, grown and altered starts, and any that split or came within 4.3 Å of its periodic image was dropped. r²SCAN+rVV10 at 450 eV on a 1×1 k-mesh shifted off Γ began to relax 13 of their low structures, and went on with 8, of which 3 had the full settings. A potential also chose some of the relaxations' steps, but every structure here ends on DFT's own forces (at most 0.06 eV/Å, or 0.08 in the other relaxed methods).", "definitions": "A cluster is heaped if an atom sits on top of others, or stands over 1.2 Å above one and clearly further from the slab, so an upright one counts. Any other is called flat, and can be tilted, puckered or even three-dimensional. Either may be a saddle. One under which a bond of the slab has parted counts apart, as reacted. Reactions, alloying and defects weren't searched for. But for their difference, the energies are of the lower of flat and heaped, and a positive binding is a gain.", "known_errors": "This method missed our own marks against measurements. In r²SCAN+rVV10, dimers' binding on metals had a median error of 47% (0.09 eV; always guessing the measured median gives 34%), too strong in 6 of 14, with the right sign in 10 of 11 changes over 0.1 eV. Lone atoms' binding, nearly all on metals, had a median error of 26% (0.53 eV; always guessing the measured median gives 15%), too strong in 21 of 26, with the right sign in 48 of 62 changes over 0.1 eV. Whether the flat cluster of six is the lower gave the observed wetting in 50 of 59 pairs, and wrongly said 'wets' in 9 and 'does not wet' in 0, while guessing that metals alone are wetted gets 50. No nitride, silica or passivated face was among these. A search of twice the effort from another seed, on 25 random pairs of this sort, ended over 0.1 eV lower for 8 of 129 structures and as much higher for 1 (by at most 1.2 eV, or 11% of that one's binding against free atoms). It found 6 forms that the first hadn't, and missed 3. With a denser mesh (and a metal one layer thicker) or a wider sheet, the binding per atom of 12 clusters of four against free atoms moved by at most 0.09 eV (2%). Heaped less flat moved by at most 0.11 eV (10% of its mean size), but for one case whose new search missed the lowest heap, by 2.0 eV.", "doubts": ["Some of these results are doubtful; see the notes after them."], "energies_eV": {"heaped less flat, for the whole cluster (positive if flat is lower)": {"r²SCAN+rVV10": 1.24, "PBEsol": 1.47, "rev-vdW-DF2": 1.27, "HSE06+D3(BJ)": 1.3}, "binding per atom, against lone adatoms": {"r²SCAN+rVV10": 1.46, "PBEsol": 1.85, "rev-vdW-DF2": 1.73, "HSE06+D3(BJ)": 1.45}, "binding of the last atom, against a lone adatom": {"r²SCAN+rVV10": 2.92, "PBEsol": 3.69, "rev-vdW-DF2": 3.46, "HSE06+D3(BJ)": 2.9}, "energy per atom over the bulk metal": {"r²SCAN+rVV10": 4.65, "PBEsol": 4.75, "rev-vdW-DF2": 4.48}, "binding per atom, against free atoms": {"r²SCAN+rVV10": 3.7, "PBEsol": 4.39, "rev-vdW-DF2": 4.26, "HSE06+D3(BJ)": 3.66}}, "agreement_on_the_sign": {"heaped less flat, for the whole cluster (positive if flat is lower)": "all 4 methods agree", "binding per atom, against lone adatoms": "all 4 methods agree"}, "changes_of_form": ["Of the heaped structures that r²SCAN+rVV10 followed, 3 became flat. So the one that is given may be barely stable, or a saddle."], "structures_in_r²SCAN+rVV10": {"surface_cell_ang": [[12.58, 0.0], [-6.29, 10.89]], "flat": {"shape": "a line", "raised_atoms": 0, "distances_between_neighbours_ang": [2.22], "each_atom's_nearest_in_the_slab_ang": ["O 2.05, O 2.35", "O 2.12"], "heights_over_the_clean_slab's_highest_atom_but_H_ang": [1.54, 1.8], "largest_move_of_a_slab_atom_but_H_ang": 0.59, "bader_charge_e": 0.29, "atoms'_Hirshfeld_moments_muB": [0.9, 1.0], "moment_of_the_cell_muB": 2.0, "highest_filled_and_lowest_empty_level_on_the_mesh_from_the_vacuum_eV": [-4.32, -2.97], "binding_within_the_cluster_lifted_off_and_frozen_eV": 3.67, "binding_of_that_frozen_cluster_to_the_slab_eV": 3.73, "distance_to_its_periodic_image_ang": 10.4, "atoms_from_its_middle_ang": ["W -0.33 1.05 -0.13", "W 0.33 -1.05 0.13"], "nearest_slab_atoms_ang": ["O 0.52 1.12 -1.99", "O -0.23 -1.55 -1.85", "O -1.98 0.61 -1.74", "Al -1.85 -1.09 -1.13", "Al 1.82 2.13 -1.08", "O -1.11 3.01 -1.80", "O 2.32 -0.92 -1.77", "Al 0.89 -0.46 -2.78", "Al -0.89 1.59 -3.11", "O 1.41 -3.60 -1.85"]}, "heaped": {"shape": "a line", "raised_atoms": 1, "distances_between_neighbours_ang": [2.23], "each_atom's_nearest_in_the_slab_ang": ["O 2.14, O 2.18, O 2.32", "O 3.37"], "heights_over_the_clean_slab's_highest_atom_but_H_ang": [1.45, 2.86], "largest_move_of_a_slab_atom_but_H_ang": 0.52, "bader_charge_e": 0.44, "atoms'_Hirshfeld_moments_muB": [0.7, -2.8], "moment_of_the_cell_muB": -2.0, "highest_filled_and_lowest_empty_level_on_the_mesh_from_the_vacuum_eV": [-4.18, -3.35], "binding_within_the_cluster_lifted_off_and_frozen_eV": 3.65, "binding_of_that_frozen_cluster_to_the_slab_eV": 2.51, "distance_to_its_periodic_image_ang": 11.1, "atoms_from_its_middle_ang": ["W -0.68 -0.53 -0.71", "W 0.68 0.53 0.71"], "nearest_slab_atoms_ang": ["O -0.92 0.72 -2.43", "O 0.65 -1.19 -2.29", "O -1.80 -1.67 -2.39", "Al -2.45 1.30 -1.66", "Al -0.71 -0.73 -3.67", "Al -1.57 -3.30 -1.80", "O 1.75 1.44 -2.36"]}}, "states_in_HSE06+D3(BJ)": {"flat": {"moment_of_the_cell_muB": 0.0, "highest_filled_and_lowest_empty_level_on_the_mesh_from_the_vacuum_eV": [-4.44, -2.75]}, "heaped": {"moment_of_the_cell_muB": -2.0, "highest_filled_and_lowest_empty_level_on_the_mesh_from_the_vacuum_eV": [-4.48, -3.0]}, "clean slab": {"band_edges_from_the_vacuum_on_a_3x3_mesh_through_Gamma_eV": [-7.36, -1.19]}, "D3's_part_of_heaped_less_flat_which_can_jump_with_coordination_eV": 0.17}, "lone_adatom": {"binding_against_the_free_atom_eV": {"r²SCAN+rVV10": 2.24, "PBEsol": 2.54, "rev-vdW-DF2": 2.53, "HSE06+D3(BJ)": 2.2}, "in_r²SCAN+rVV10": {"each_atom's_nearest_in_the_slab_ang": ["O 2.05, O 2.11, O 2.23"], "heights_over_the_clean_slab's_highest_atom_but_H_ang": [1.35], "largest_move_of_a_slab_atom_but_H_ang": 0.59, "bader_charge_e": 0.43, "atoms'_Hirshfeld_moments_muB": [2.3], "moment_of_the_cell_muB": 2.0, "highest_filled_and_lowest_empty_level_on_the_mesh_from_the_vacuum_eV": [-4.52, -3.41]}}, "free_atom's_unpaired_electrons": {"r²SCAN+rVV10": 6.0, "PBEsol": 6.0, "rev-vdW-DF2": 6.0, "HSE06+D3(BJ)": 6.0}, "bulk_metal_cohesive_energy_eV": {"r²SCAN+rVV10": 8.35, "PBEsol": 9.14, "rev-vdW-DF2": 8.73}, "clean_slab_in_r²SCAN+rVV10": {"band_edges_from_the_vacuum_on_a_3x3_mesh_through_Gamma_eV": [-6.64, -1.28]}, "notes_on_the_results": {"doubts": ["The program questioned the state or energy of the heaped cluster in HSE06+D3(BJ) (dispersion_reference_change, unconfirmed_state)."]}, "run_times": ["relaxations with a learned potential, and not DFT, 5 runs (141 to 142 atoms): 1 to 26 s each on one shared H100.", "search for a cluster's structures on the learned potential PET-MAD-S v1.6.0, 2 runs (141 to 142 atoms): 325 to 877 s each on 8 vCPUs (AMD EPYC).", "search for a cluster's structures on the learned potential PET-OMat-S v1.0.0, 2 runs (141 to 142 atoms): 441 to 772 s each on 8 vCPUs (AMD EPYC, Intel Xeon).", "r²SCAN+rVV10 points of a first look at a cluster, in the DFT code, 6 runs (141 to 142 atoms): 127 to 282 s each on 8 vCPUs (AMD EPYC).", "r²SCAN+rVV10 points of a first look at a cluster (first steps chosen on PET-MAD-S v1.6.0, corrected to them), in the DFT code, 3 runs (141 to 142 atoms): 146 to 162 s each on 8 vCPUs (AMD EPYC).", "r²SCAN+rVV10 points of a first look at a cluster (first steps chosen on PET-OMat-S v1.0.0, corrected to them), in the DFT code, 12 runs (141 to 142 atoms): 133 to 309 s each on 8 vCPUs (AMD EPYC).", "r²SCAN+rVV10 points that relax a cluster (first steps chosen on PET-MAD-S v1.6.0, corrected to them), in the DFT code (142 atoms): 86 s on 8 vCPUs (AMD EPYC).", "r²SCAN+rVV10 points that relax a cluster, in the DFT code, 4 runs (141 to 142 atoms): 79 to 521 s each on 8 vCPUs (AMD EPYC).", "r²SCAN+rVV10 points that relax a cluster (first steps chosen on PET-OMat-S v1.0.0, corrected to them), in the DFT code, 7 runs (141 to 142 atoms): 155 to 1,025 s each on 8 vCPUs (AMD EPYC).", "r²SCAN+rVV10 points that relax a cluster, with the search for lower states (first steps chosen on PET-MAD-S v1.6.0, corrected to them), in the DFT code (142 atoms): 550 s on 16 vCPUs (AMD EPYC).", "r²SCAN+rVV10 points that relax a cluster, with the search for lower states, in the DFT code, 2 runs (141 to 142 atoms): 414 to 418 s each on 16 vCPUs (AMD EPYC).", "r²SCAN+rVV10 points that relax a cluster, with the search for lower states (first steps chosen on PET-OMat-S v1.0.0, corrected to them), in the DFT code (142 atoms): 895 s on 16 vCPUs (AMD EPYC).", "PBEsol points that relax a cluster, with the search for lower states (first steps chosen on PET-MAD-S v1.6.0, corrected to them), in the DFT code (142 atoms): 287 s on 16 vCPUs (AMD EPYC).", "rev-vdW-DF2 points that relax a cluster, with the search for lower states (first steps chosen on PET-MAD-S v1.6.0, corrected to them), in the DFT code (142 atoms): 232 s on 16 vCPUs (AMD EPYC).", "HSE06+D3(BJ) single point of a cluster on its slab, with the search for lower states, in the DFT code, 3 runs (141 to 142 atoms): 55 to 138 s each on one H200.", "r²SCAN+rVV10 single points of a cluster lifted off its slab, with the search for lower states, in the DFT code, 2 runs (2 atoms): 161 to 533 s each on 8 vCPUs (AMD EPYC).", "PBEsol points that relax a cluster, with the search for lower states (first steps chosen on PET-OMat-S v1.0.0, corrected to them), in the DFT code (142 atoms): 322 s on 16 vCPUs (AMD EPYC).", "rev-vdW-DF2 points that relax a cluster, with the search for lower states (first steps chosen on PET-OMat-S v1.0.0, corrected to them), in the DFT code (142 atoms): 622 s on 16 vCPUs (AMD EPYC).", "r²SCAN+rVV10 relaxation of a clean slab (140 atoms): 141 s on 16 vCPUs (AMD EPYC).", "test of whether clusters break a slab's bonds, on the learned potential PET-MAD-S v1.6.0 (144 atoms): 374 s on 4 vCPUs (AMD EPYC).", "test of whether clusters break a slab's bonds, on the learned potential PET-OMat-S v1.0.0 (144 atoms): 387 s on 4 vCPUs (AMD EPYC).", "drawing of a cluster's random starts, 14 runs (141 to 146 atoms): 1 to 3 s each on 4 vCPUs (AMD EPYC).", "PBEsol relaxation of a clean slab, 2 runs (140 atoms): 16 to 102 s each on 16 vCPUs (AMD EPYC).", "PBEsol points that relax a cluster, with the search for lower states, in the DFT code (141 atoms): 187 s on 16 vCPUs (AMD EPYC).", "rev-vdW-DF2 relaxation of a clean slab, 2 runs (140 atoms): 31 to 101 s each on 16 vCPUs (AMD EPYC).", "rev-vdW-DF2 points that relax a cluster, with the search for lower states, in the DFT code (141 atoms): 236 s on 16 vCPUs (AMD EPYC).", "r²SCAN+rVV10 single point of a clean slab, with the search for lower states, in the DFT code (140 atoms): 116 s on 16 vCPUs (AMD EPYC).", "r²SCAN+rVV10 states of a free atom in the DFT code (1 atoms): 43 s on 8 vCPUs (AMD EPYC).", "r²SCAN+rVV10 relaxation of a bulk metal in the DFT code (1 atoms): 11 s on 8 vCPUs (AMD EPYC).", "r²SCAN+rVV10 single point of a clean slab, for its band edges, in the DFT code (140 atoms): 9 s on one H200.", "PBEsol single point of a clean slab, with the search for lower states, in the DFT code (140 atoms): 68 s on 16 vCPUs (AMD EPYC).", "PBEsol states of a free atom in the DFT code (1 atoms): 14 s on 8 vCPUs (AMD EPYC).", "PBEsol relaxation of a bulk metal in the DFT code (1 atoms): 8 s on 8 vCPUs (AMD EPYC).", "rev-vdW-DF2 single point of a clean slab, with the search for lower states, in the DFT code (140 atoms): 81 s on 16 vCPUs (AMD EPYC).", "rev-vdW-DF2 states of a free atom in the DFT code (1 atoms): 27 s on 8 vCPUs (AMD EPYC).", "rev-vdW-DF2 relaxation of a bulk metal in the DFT code (1 atoms): 9 s on 8 vCPUs (AMD EPYC).", "HSE06+D3(BJ) single point of a clean slab, with the search for lower states, in the DFT code (140 atoms): 42 s on one H200.", "HSE06+D3(BJ) states of a free atom in the DFT code (1 atoms): 36 s on 8 vCPUs (AMD EPYC).", "HSE06+D3(BJ) single point of a clean slab, for its band edges, in the DFT code (140 atoms): 13 s on one H200."]}